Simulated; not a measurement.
{"formula": "Pb(H2SO4)(HSO4)2", "space_group": "P-1", "property": "Bader charges", "method": {"name": "r²SCAN+rVV10, with Bader's analysis of the density", "program": "our DFT code", "known_error": "In our tests on over 100 crystals, our DFT code's and VASP's mean charges of an element differed by 0.01 e in the median, and by about 0.3 e at most, in perchlorates, where our DFT code's match a calculation with all the electrons."}, "notes": ["Sites are numbered by element in the order of the structure's list, and are given only where an element's atoms differ by 0.05 e or more.", "A Bader charge is not an oxidation state: in a salt it's usually smaller, and in an alloy it also counts how the atoms share the space.", "Our own script averages the atoms' charges, and gives any maximum of the density on a bond between two like atoms of a non-metal or metalloid to those atoms.", "The values leave out spin–orbit coupling.", "The remaining notes are on the crystal's structure and ground state.", "The gap in r²SCAN+rVV10 is typically 20 to 30% too narrow, by our tests.", "With spin–orbit coupling a gap in r²SCAN+rVV10 is usually too narrow, so it needn't be nearer the real one than the gap without."], "values": {"mean_charges_e": {"Pb": 1.65, "H": 0.68, "S": 4.06, "O": -1.38}, "charges_of_unlike_sites_e": {"O1": -1.39, "O2": -1.39, "O3": -1.32, "O4": -1.42, "O5": -1.41, "O6": -1.4, "O7": -1.34, "O8": -1.39, "O9": -1.33, "O10": -1.32, "O11": -1.42, "O12": -1.42}, "mean_basin_volumes_Å3": {"Pb": 20.2, "H": 1.3, "S": 3.6, "O": 16.5}}, "structure": {"cell": {"a": 6.048, "b": 8.433, "c": 9.925, "alpha": 81.51, "beta": 83.32, "gamma": 70.95}, "sites": [["Pb", "2i", 0.0018, 0.2645, 0.4368], ["H", "2i", 0.017, 0.9724, 0.8692], ["H", "2i", 0.2528, 0.5822, 0.1181], ["H", "2i", 0.4458, 0.2175, 0.6731], ["H", "2i", 0.4961, 0.1543, 0.0754], ["S", "2i", 0.1229, 0.2241, 0.0568], ["S", "2i", 0.3426, 0.9897, 0.685], ["S", "2i", 0.383, 0.5417, 0.3145], ["O", "2i", 0.0119, 0.7167, 0.0607], ["O", "2i", 0.0424, 0.3214, 0.1711], ["O", "2i", 0.1454, 0.0365, 0.1054], ["O", "2i", 0.1635, 0.9717, 0.6065], ["O", "2i", 0.1768, 0.5021, 0.3872], ["O", "2i", 0.2914, 0.9457, 0.8323], ["O", "2i", 0.303, 0.1832, 0.6585], ["O", "2i", 0.3468, 0.7216, 0.3213], ["O", "2i", 0.3763, 0.2107, 0.0057], ["O", "2i", 0.3967, 0.5104, 0.1634], ["O", "2i", 0.3969, 0.5702, 0.6375], ["O", "2i", 0.4175, 0.099, 0.3572]], "relaxed_in": "r²SCAN+rVV10", "starting_structure": "a guess, made by putting other elements into another crystal's structure, and relaxing or resizing it with learned potentials"}, "ground_state": {"method": "r²SCAN+rVV10", "program": "our DFT code", "energy_above_hull_meV_per_atom": 5, "magnetic_order": "none"}, "run_times": {"this_property": ["Our DFT code, r²SCAN+rVV10 single point with Bader charges (40 atoms, 90 k-points): 51 s on 16 vCPUs (Intel Xeon)."]}}